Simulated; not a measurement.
{"property": "energy of a planar fault in a random alloy", "host": "Al", "host_structure": "fcc", "alloy": "none", "fault": "midpoint of the slip by 1/6[1 1 -2] on (1 1 1)", "series": ["The midpoint of the slip by 1/6[1 1 -2] on (1 1 1) in fcc Al(1−x)Mg(x)", "The midpoint of the slip by 1/6[1 1 -2] on (1 1 1) in fcc Al(1−x)Zn(x)"], "definition": "The energy is the excess over the same cell before it slips, for each unit of area. The midpoint lies at or near the top of the slip's barrier. This is a pure end of the alloys' series, in their cell and settings, which are less converged than those of a pure crystal's own record.", "method": "r²SCAN, with plane waves and PAW, in a leaning periodic cell of 72 atoms with no vacuum, and one fault in its 14 Å. Its volume and atoms were relaxed. After each slip the atoms and the cell's height relaxed again, with each atomic plane's centre held sideways. The plane waves faded out smoothly about a cutoff of 300 eV, with Gaussian smearing of 0.2 eV, and energies are taken to zero width. It was relaxed on 4×4×3 k-points, and its energy is on 9×9×6. The DFT code's search for lower electronic states ran on each final structure, on the coarser mesh, and included magnetic ones. PBEsol and RPBE repeated it as single points on r²SCAN's structures, at 300 and 300 eV. The structures were scaled by 1.005 for PBEsol and 1.018 for RPBE, which brings the pure host to that functional's own volume. There is no spin–orbit coupling, and no vibration or temperature.", "known_errors": "The energy of slip hasn't been checked against measurements. Denser k-meshes moved three metallic alloys' energies by about 2 mJ/m² or less, which is up to a third of a small one. Six pure metals in this short cell were within 3 mJ/m² of their own records, which is 16% for Ag. Dilute cells from different seeds can be alike, and then understate the error. ", "fault_energy_mJ_per_m2": {"r2SCAN": 209, "PBEsol": 162, "RPBE": 147}, "at_the_fault_r2SCAN": {"on_the_coarser_mesh_mJ_per_m2": 196, "bonds_across_a_plane": {"Al–Al": {"count": 24.0, "mean_ang": 2.779}}}, "before_the_slip_r2SCAN": {"a_ang": 3.995, "a_over_the_host's": 1.0, "bonds_in_the_cell": {"Al–Al": {"count": 432.0, "mean_ang": 2.825}}, "cell_ang": [[8.475, -4.893, 0.0], [0.0, 9.786, 0.0], [0.0, 0.0, 13.839]], "atoms_ang": ["Al 1.412 0.815 1.153", "Al 2.825 3.262 1.153", "Al 4.237 0.815 1.153", "Al 5.650 3.262 1.153", "Al 7.062 0.815 1.153", "Al 0.000 8.155 1.153", "Al 1.412 5.708 1.153", "Al 2.825 -1.631 1.153", "Al 4.237 5.708 1.153", "Al 5.650 -1.631 1.153", "Al 7.062 -4.077 1.153", "Al 0.000 3.262 1.153", "Al 2.825 1.631 3.460", "Al 4.237 4.077 3.460", "Al 5.650 1.631 3.460", "Al 7.062 4.077 3.460", "Al 0.000 6.524 3.460", "Al 1.412 -0.815 3.460", "Al 2.825 6.524 3.460", "Al 4.237 -0.815 3.460", "Al 5.650 -3.262 3.460", "Al 7.062 -0.815 3.460", "Al 0.000 1.631 3.460", "Al 1.412 4.077 3.460", "Al 0.000 0.000 5.766", "Al 1.412 2.446 5.766", "Al 2.825 0.000 5.766", "Al 4.237 2.446 5.766", "Al 5.650 0.000 5.766", "Al 7.062 2.446 5.766", "Al 0.000 4.893 5.766", "Al 1.412 7.339 5.766", "Al 2.825 4.893 5.766", "Al 4.237 -2.446 5.766", "Al 5.650 4.893 5.766", "Al 7.062 -2.446 5.766", "Al 1.412 0.815 8.073", "Al 2.825 3.262 8.073", "Al 4.237 0.815 8.073", "Al 5.650 3.262 8.073", "Al 7.062 0.815 8.073", "Al 0.000 8.155 8.073", "Al 1.412 5.708 8.073", "Al 2.825 -1.631 8.073", "Al 4.237 5.708 8.073", "Al 5.650 -1.631 8.073", "Al 7.062 -4.077 8.073", "Al 0.000 3.262 8.073", "Al 2.825 1.631 10.379", "Al 4.237 4.077 10.379", "Al 5.650 1.631 10.379", "Al 7.062 4.077 10.379", "Al 0.000 6.524 10.379", "Al 1.412 -0.815 10.379", "Al 2.825 6.524 10.379", "Al 4.237 -0.815 10.379", "Al 5.650 -3.262 10.379", "Al 7.062 -0.815 10.379", "Al 0.000 1.631 10.379", "Al 1.412 4.077 10.379", "Al 0.000 0.000 12.686", "Al 1.412 2.446 12.686", "Al 2.825 0.000 12.686", "Al 4.237 2.446 12.686", "Al 5.650 0.000 12.686", "Al 7.062 2.446 12.686", "Al 0.000 4.893 12.686", "Al 1.412 7.339 12.686", "Al 2.825 4.893 12.686", "Al 4.237 -2.446 12.686", "Al 5.650 4.893 12.686", "Al 7.062 -2.446 12.686"]}, "run_times": ["r²SCAN relaxation of the perfect crystal, in the DFT code (1 atoms): 9 s on 8 vCPUs (AMD EPYC).", "r²SCAN relaxation and single point of the perfect alloy, in the DFT code (72 atoms): 46 s on 16 vCPUs (AMD EPYC).", "r²SCAN relaxation and single point of the alloy, slipped on one plane, in the DFT code (72 atoms): 64 s on 16 vCPUs (AMD EPYC).", "PBEsol search for the perfect crystal's volume, in the DFT code (1 atoms): 4 s on 8 vCPUs (AMD EPYC).", "PBEsol single points on r²SCAN's structures, in the DFT code, 2 runs (72 atoms): 14 to 23 s each on 16 vCPUs (AMD EPYC).", "RPBE search for the perfect crystal's volume, in the DFT code (1 atoms): 5 s on 8 vCPUs (AMD EPYC).", "RPBE single points on r²SCAN's structures, in the DFT code, 2 runs (72 atoms): 14 to 30 s each on 16 vCPUs (AMD EPYC)."]}